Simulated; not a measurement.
{"material": "Pnnm Ti₂Se(010) on I4/mmm Ba₂ZnN₂(101)", "family": "metals on semiconductors and insulators", "design": {"substrate": "Ba2ZnN2", "film": "Ti2Se", "fit": 1}, "method": "One abrupt interface between two stoichiometric slabs in vacuum, at 0 K, with the film strained to the substrate. Indices are on the axes of each space group's standard setting. Each crystal was relaxed beforehand in r²SCAN+rVV10 in VASP. The learned potential PET-MAD ranked its faces and endings, and with D3 chose the arrangement, and but for magnetic metals and some other magnets set the film's thinning and inner displacements and each slab's far face, which DFT holds as they are. r²SCAN+rVV10 in our DFT code (PAW, 480 eV, dipole correction) relaxed up to 6 Å on each side of the interface, and the same atoms of each slab alone, for up to three pairs of endings. The values are those of the pair with the highest work of separation less the cost of its two cuts, which is the potential's less what the bare slabs gain in DFT. Band edges are those of the unstrained bulk crystals in HSE06, plus any spin–orbit shift from r²SCAN in VASP, lined up by the atoms' potentials in each slab's middle, and followed to the interface along any field there.", "check_against_measurements": {"summary": "The barriers were compared with published measurements on 249 pairs, whatever face was measured and with a pair's two barriers related by its measured gap, and were 0.45 eV off for electrons and 0.53 for holes (root mean square), with the largest misses on wide gaps. Their differences between two substrates under one metal beat predicting none, though for electrons only narrowly without the gaps of over 5 eV, but those between two metals on one substrate didn't: they were 0.44 eV off against 0.38, though 70% of those measured at 0.2 eV or more had the right sign. The works were compared with those of 62 pairs, mostly from liquid drops on ceramics or glass and then raised by 28% (the median by which the solid metals' calculated surface energies exceed their liquids' measured surface tensions), and were 0.76 J/m² too high on average, most of all on nitrides, SiC and diamond, and their differences were worse than predicting none (1.04 against 0.54 J/m²). The dipole is unchecked. Where two metals' barriers were calculated to differ by 0.65 eV or more, the measured difference was typically a third of that, so a ranking of metals is the calculation's, and may not hold in real contacts. The 25 electron barriers that were calculated at 0.6 eV or less, with 1.5 eV or more for holes, were 0.5 eV too low on average. About a fifth of the library was added after this comparison: most of its magnets, ordered alloys and semimetals, every crystal of over 24 atoms, and those with Pr, Nd or a noble gas. Eleven electron barriers with those metals, seven of them Cr's, were then 0.77 eV off, or 0.43 without Cr on BN, which was 2.2 eV too low. Three more were stopped unfinished.", "properties": {"electron barrier": {"bar": "missed, with an error in a change of substrate of 0.63 eV, against a bar of 0.40 and 1.31 for predicting no change", "least_change_taken_as_resolved": "0.65 eV"}, "hole barrier": {"bar": "missed, with an error in a change of substrate of 0.80 eV, against a bar of 0.40 and 1.71 for predicting no change", "least_change_taken_as_resolved": "0.8 eV"}}, "failed": {"a barrier's change between two metals on one substrate": "an error of 0.44 eV, against a bar of 0.40 and 0.38 for predicting no change", "work of separation": "an error in a change of 1.04 J/m², against a bar of 0.45 and 0.54 for predicting no change"}}, "known_limit": "Against measurements of liquid metals on crystals with a gap, this method's works of separation did worse than predicting no change. They are those of ideal, clean faces, and can be many times the measured ones, above all on diamond, SiC and nitrides. Our DFT code often warns that a k-mesh, which is shifted off Γ, lacks the crystal's symmetry. For 107 bulk crystals with that warning, the HSE06 gaps were within 0.1 eV of VASP's. Its effect on the slabs is untested.", "warnings": ["Only those faces of Ti₂Se that have small cells were tried, so it may have one of lower energy.", "Nothing tests how far the two crystals would react in time, or whether this interface could be grown. Other faces, endings or oxygen contents can give very different values."], "caution": "Some of these results are doubtful; see the notes after them.", "substrate": {"formula": "Ba2ZnN2", "space_group": "I4/mmm", "lattice_lengths_A": [4.146, 4.146, 12.914], "face": "(101)", "cells_in_the_ending": 1, "outer_planes_before_relaxing": "Ba, N at 0.8 Å, Zn at 1.4 Å, N at 1.9 Å", "on_the_relaxed_bare_face": "each element's outermost atom lies at a depth of 0.0 Å for Ba, 1.1 Å for N and 1.2 Å for Zn", "hse06_gap_eV": 1.18, "r2scan_rvv10_gap_without_spin_orbit_coupling_eV": 0.67, "spin_orbit_coupling_included": true, "bare_ionisation_energy_eV": 1.94, "bare_electron_affinity_eV": 0.76}, "film": {"formula": "Ti2Se", "space_group": "Pnnm", "lattice_lengths_A": [11.706, 14.487, 3.431], "face": "(010)", "cells_in_the_ending": 1, "outer_planes_before_relaxing": "TiSe, Ti at 0.5 Å, Ti at 0.8 Å, TiSe at 1.3 Å", "on_the_relaxed_bare_face": "each element's outermost atom lies at a depth of 0.0 Å for Se and 0.2 Å for Ti", "note": "The lattice lengths are the unstrained crystal's, and the bare levels the strained film's.", "bare_work_function_eV": 3.71}, "fit": "2 cells of Ti₂Se(010) on 3 of Ba₂ZnN₂(101), with [001] along [1-1-1], in 84.3 Å² and 162 atoms; the film is strained by +3.4% and +1.5% in the plane and −1.9% along its normal", "values": {"electron_barrier_eV": -0.04, "hole_barrier_eV": 1.22, "work_of_separation_J_per_m2": 1.66, "shortest_distance_across_A": 1.83, "interface_dipole_eV": 2.99}, "standard_errors": {"electron_barrier_eV": 0.2, "hole_barrier_eV": 0.2, "interface_dipole_eV": 0.2}, "definitions": {"electron_barrier_eV": "The substrate's conduction edge less the Fermi level.", "hole_barrier_eV": "The Fermi level less the substrate's valence edge.", "work_of_separation_J_per_m2": "The energy to part the interface into two relaxed slabs, with the film still strained.", "shortest_distance_across_A": "The shortest distance between an atom of the substrate and one of the film.", "interface_dipole_eV": "How far joining raises the film's levels against the substrate's, from where a common vacuum level puts them.", "standard_errors": "Rough allowances for tied endings, a field in a slab, charge in r²SCAN's bands or a semimetal's gap on the k-mesh. They aren't statistical, and leave out the method's own error."}, "search": ["the learned potential PET-MAD, with D3's dispersion, relaxed 48 placings of 3 pairs of endings, and has a work of separation of 1.71 J/m² for this one", "Ba₂ZnN₂ ends, before relaxing and in one cell of its face, in Ba, N at 0.8 Å, Zn at 1.4 Å, N at 1.9 Å", "Ti₂Se ends, before relaxing and in one cell of its face, in TiSe, Ti at 0.5 Å, Ti at 0.8 Å, TiSe at 1.3 Å"], "other_endings": ["in the same DFT with Ti₂Se ending in Se, Ti at 0.5 Å, Ti at 1.3 Å, Se at 2.1 Å, which ranks 0.77 J/m² behind: electron barrier 0.23 eV, hole barrier 0.95 eV, dipole +2.67 eV and work of separation 0.78 J/m², with a bare work function of 3.66 eV for Ti₂Se and Ti–N nearest across (its joined cell's furthest atom, of N, moved 1.16 Å)", "in the same DFT with Ti₂Se ending in Se, Ti at 0.6 Å, Ti₂Se at 1.0 Å, Ti at 1.9 Å, which ranks 1.12 J/m² behind: electron barrier 0.81 eV, hole barrier 0.38 eV, dipole +2.51 eV and work of separation 0.56 J/m², with a bare work function of 4.07 eV for Ti₂Se and Se–Ba nearest across (its joined cell's furthest atom, of N, moved 0.62 Å; less sure, for charge in r²SCAN's own bands)"], "bonding": "shortest distance across 1.83 Å (Ti–N, the film's atom first); contacts within 1.17 times their covalent radii and 0.7 Å of both atoms' shortest: Ti–N 4.7 per nm² at 1.83–2.00 Å, Ti–Ba 3.6 per nm² at 3.24–3.72 Å, Se–Ba 4.7 per nm² at 3.30–3.52 Å", "structure": {"cell_A": [[2.073, 6.782, 0.0], [-10.364, 6.782, 0.0], [0.0, 0.0, 51.2]], "symbols": "Ba N Zn N Ba Ba N Zn N Ba Ba N Zn N Ba Ba N Zn N Ba Ba N Zn N Ba Ba N Zn N Ba Ba N Zn N Ba Ba N Zn N Ba Ba N Zn N Ba Ba N Zn N Ba Ba N Zn N Ba Ba N Zn N Ba Ba N Zn N Ba Ba N Zn N Ba Ba N Zn N Ba Ba N Zn N Ba Ba N Zn N Ba Ba N Zn N Ba Se Ti Se Ti Ti Ti Ti Ti Ti Se Ti Se Ti Se Ti Ti Se Ti Se Ti Se Ti Ti Ti Ti Ti Ti Se Ti Se Ti Se Ti Ti Se Ti Se Ti Se Ti Ti Ti Ti Ti Ti Se Ti Se Ti Se Ti Ti Se Ti Se Ti Se Ti Ti Ti Ti Ti Ti Se Ti Se Ti Se Ti Ti Se Ti", "substrate_atoms": 90, "positions_from_the_learned_potential_A": [[-6.22, 9.27, 6.76], [-6.22, 11.5, 7.92], [-8.29, 6.52, 7.94], [-4.15, 8.34, 8.22], [-4.15, 10.78, 9.45], [-6.22, 7.72, 10.59], [-6.22, 10.08, 11.52], [-6.22, 11.85, 11.97], [-4.15, 6.81, 12.53], [-4.15, 9.31, 13.33], [-6.22, 6.35, 14.55], [-6.22, 8.85, 15.36], [-6.22, 10.58, 15.92], [-8.29, 5.54, 16.47], [-4.15, 8.04, 17.28], [-6.22, 5.08, 18.5], [-6.22, 7.58, 19.3], [-6.22, 9.32, 19.86], [-6.22, 11.05, 20.42], [-8.29, 6.77, 21.22], [-4.15, 10.59, 22.45], [-6.22, 6.31, 23.25], [-6.22, 8.05, 23.81], [-6.35, 9.75, 24.46], [-8.34, 5.48, 25.2], [-4.01, 9.36, 26.11], [-6.26, 4.98, 27.3], [-6.73, 6.5, 28.15], [-7.43, 8.0, 28.98], [-5.99, 10.27, 28.88], [0.0, 2.49, 6.76], [0.0, 4.72, 7.92], [0.0, 6.52, 7.94], [-8.29, 8.34, 8.22], [-8.29, 10.78, 9.45], [-0.0, 0.94, 10.59], [-0.0, 3.3, 11.52], [0.0, 5.07, 11.97], [-8.29, 6.81, 12.53], [-8.29, 9.31, 13.33], [-8.29, 13.13, 14.55], [-0.0, 2.06, 15.36], [-0.0, 3.8, 15.92], [-0.0, 5.54, 16.47], [-8.29, 8.04, 17.28], [-8.29, 11.86, 18.5], [-0.0, 0.8, 19.3], [0.0, 2.53, 19.86], [-0.0, 4.27, 20.42], [0.0, 6.77, 21.22], [-8.29, 10.59, 22.45], [-8.29, 13.09, 23.25], [0.0, 1.27, 23.81], [0.05, 2.98, 24.48], [0.0, 5.51, 25.13], [-8.29, 9.2, 26.25], [-8.09, 11.52, 27.4], [-7.98, 13.19, 28.3], [-9.95, 6.79, 30.25], [0.01, 4.22, 28.78], [-2.07, 9.27, 6.76], [-4.14, 4.72, 7.92], [-4.15, 6.52, 7.94], [-2.07, 1.56, 8.22], [-2.07, 4.0, 9.45], [-2.07, 7.72, 10.59], [-4.15, 3.3, 11.52], [-4.15, 5.07, 11.97], [-0.0, 6.81, 12.53], [-2.07, 2.53, 13.33], [-2.07, 6.35, 14.55], [-2.07, 8.85, 15.36], [-4.15, 3.8, 15.92], [-4.15, 5.54, 16.47], [0.0, 8.04, 17.28], [-2.07, 5.08, 18.5], [-2.07, 7.58, 19.3], [-2.07, 9.32, 19.86], [-4.15, 4.27, 20.42], [-4.15, 6.77, 21.22], [-2.07, 3.81, 22.45], [-2.07, 6.31, 23.25], [-2.07, 8.05, 23.81], [-4.12, 3.03, 24.36], [-4.15, 5.56, 25.18], [-2.17, 2.47, 26.32], [-2.05, 4.94, 27.27], [-2.12, 6.76, 27.7], [-2.25, 8.55, 27.74], [-4.12, 4.13, 28.96], [-4.59, 5.29, 44.44], [-5.84, 9.37, 43.55], [-8.47, 10.14, 43.58], [0.49, 5.63, 43.37], [-2.31, 4.62, 43.34], [-4.45, 7.1, 42.56], [-6.77, 11.48, 42.01], [0.34, 3.82, 41.28], [-1.44, 6.2, 41.29], [-3.73, 5.04, 41.05], [-6.34, 5.82, 40.79], [-7.77, 9.94, 40.17], [-4.02, 6.97, 39.41], [0.3, 5.69, 39.41], [-2.01, 4.53, 38.96], [-6.15, 11.31, 38.62], [-5.92, 5.69, 38.17], [-9.2, 10.36, 38.16], [-2.58, 6.54, 37.37], [-0.11, 5.81, 36.77], [-7.9, 11.82, 36.48], [-6.64, 9.6, 36.32], [-4.85, 7.22, 36.31], [-2.62, 4.7, 35.54], [0.67, 3.68, 35.0], [-6.37, 11.37, 34.15], [-5.64, 5.63, 34.16], [-3.33, 6.78, 34.04], [-0.79, 6.02, 33.74], [-8.67, 12.07, 33.31], [-3.15, 4.79, 32.39], [-6.35, 9.52, 32.15], [-4.96, 7.25, 32.04], [-0.06, 4.1, 31.99], [-1.34, 6.18, 31.06], [-7.54, 11.92, 31.19], [-3.55, 8.68, 44.44], [-6.88, 5.98, 43.55], [-9.51, 6.75, 43.58], [-0.54, 2.24, 43.37], [-1.28, 8.01, 43.34], [-5.49, 3.71, 42.56], [-7.8, 8.09, 42.01], [1.38, 7.21, 41.28], [-2.47, 2.81, 41.29], [-2.7, 8.43, 41.05], [-5.3, 9.21, 40.79], [-8.8, 6.55, 40.17], [-5.06, 3.58, 39.41], [-0.74, 2.29, 39.41], [-0.97, 7.92, 38.96], [-7.19, 7.92, 38.62], [-4.88, 9.09, 38.17], [-10.24, 6.97, 38.16], [-3.62, 3.15, 37.37], [-1.15, 2.42, 36.77], [-8.93, 8.43, 36.48], [-7.67, 6.21, 36.32], [-3.82, 10.61, 36.31], [-1.56, 8.08, 35.52], [-0.33, 0.38, 35.0], [-7.42, 7.99, 34.15], [-4.62, 8.99, 34.15], [-4.38, 3.37, 34.1], [-1.82, 2.6, 33.76], [-9.68, 8.64, 33.05], [-2.1, 8.33, 32.32], [-7.33, 6.1, 32.14], [-3.92, 10.64, 32.12], [1.0, 7.09, 31.68], [-2.1, 2.69, 31.08], [-8.36, 7.93, 30.54]], "relaxed_positions_A": [[-6.22, 9.27, 6.76], [-6.22, 11.5, 7.92], [-8.29, 6.52, 7.94], [-4.15, 8.34, 8.22], [-4.15, 10.78, 9.45], [-6.22, 7.72, 10.59], [-6.22, 10.08, 11.52], [-6.22, 11.85, 11.97], [-4.15, 6.81, 12.53], [-4.15, 9.31, 13.33], [-6.22, 6.35, 14.55], [-6.22, 8.85, 15.36], [-6.22, 10.58, 15.92], [-8.29, 5.54, 16.47], [-4.15, 8.04, 17.28], [-6.22, 5.08, 18.5], [-6.22, 7.58, 19.3], [-6.22, 9.32, 19.86], [-6.22, 11.05, 20.42], [-8.29, 6.77, 21.22], [-4.15, 10.59, 22.45], [-6.22, 6.31, 23.25], [-6.22, 8.05, 23.81], [-6.29, 9.76, 24.41], [-8.33, 5.49, 25.19], [-4.03, 9.38, 26.16], [-6.24, 5.01, 27.32], [-6.73, 6.52, 28.21], [-7.43, 7.97, 29.12], [-6.13, 10.34, 28.87], [0.0, 2.49, 6.76], [0.0, 4.72, 7.92], [0.0, 6.52, 7.94], [-8.29, 8.34, 8.22], [-8.29, 10.78, 9.45], [-0.0, 0.94, 10.59], [-0.0, 3.3, 11.52], [0.0, 5.07, 11.97], [-8.29, 6.81, 12.53], [-8.29, 9.31, 13.33], [-8.29, 13.13, 14.55], [0.0, 2.06, 15.36], [0.0, 3.8, 15.92], [0.0, 5.54, 16.47], [-8.29, 8.04, 17.28], [-8.29, 11.86, 18.5], [0.0, 0.8, 19.3], [0.0, 2.53, 19.86], [0.0, 4.27, 20.42], [0.0, 6.77, 21.22], [-8.29, 10.59, 22.45], [-8.29, 13.09, 23.25], [0.0, 1.27, 23.81], [0.04, 3.01, 24.38], [-0.01, 5.53, 25.14], [-8.32, 9.17, 26.24], [-8.1, 11.39, 27.43], [-8.14, 13.32, 27.71], [-9.9, 6.71, 30.5], [0.09, 4.3, 28.87], [-2.07, 9.27, 6.76], [-4.14, 4.72, 7.92], [-4.15, 6.52, 7.94], [-2.07, 1.56, 8.22], [-2.07, 4.0, 9.45], [-2.07, 7.72, 10.59], [-4.15, 3.3, 11.52], [-4.15, 5.07, 11.97], [0.0, 6.81, 12.53], [-2.07, 2.53, 13.33], [-2.07, 6.35, 14.55], [-2.07, 8.85, 15.36], [-4.15, 3.8, 15.92], [-4.15, 5.54, 16.47], [0.0, 8.04, 17.28], [-2.07, 5.08, 18.5], [-2.07, 7.58, 19.3], [-2.07, 9.32, 19.86], [-4.15, 4.27, 20.42], [-4.15, 6.77, 21.22], [-2.07, 3.81, 22.45], [-2.07, 6.31, 23.25], [-2.07, 8.05, 23.81], [-4.15, 3.03, 24.33], [-4.14, 5.57, 25.21], [-2.11, 2.46, 26.33], [-2.05, 4.91, 27.28], [-2.1, 6.72, 27.69], [-2.2, 8.52, 27.68], [-4.12, 4.08, 28.98], [-4.6, 5.31, 44.58], [-5.86, 9.38, 43.69], [-8.48, 10.16, 43.72], [0.48, 5.65, 43.51], [-2.33, 4.63, 43.48], [-4.47, 7.12, 42.7], [-6.78, 11.5, 42.15], [0.33, 3.83, 41.42], [-1.45, 6.21, 41.43], [-3.75, 5.05, 41.19], [-6.35, 5.83, 40.93], [-7.78, 9.95, 40.31], [-4.03, 6.99, 39.55], [0.29, 5.7, 39.55], [-2.02, 4.54, 39.1], [-6.17, 11.32, 38.76], [-5.93, 5.71, 38.31], [-9.22, 10.37, 38.3], [-2.6, 6.55, 37.51], [-0.12, 5.83, 36.91], [-7.91, 11.84, 36.62], [-6.65, 9.61, 36.46], [-4.87, 7.24, 36.45], [-2.63, 4.71, 35.69], [0.67, 3.69, 35.12], [-6.37, 11.37, 34.29], [-5.66, 5.65, 34.28], [-3.33, 6.78, 34.15], [-0.78, 6.02, 33.87], [-8.66, 12.08, 33.44], [-3.18, 4.72, 32.49], [-6.32, 9.5, 32.22], [-4.85, 7.28, 32.07], [-0.05, 4.14, 32.1], [-1.39, 6.21, 31.17], [-7.43, 11.87, 31.38], [-3.57, 8.7, 44.58], [-6.89, 5.99, 43.69], [-9.52, 6.77, 43.72], [-0.56, 2.26, 43.51], [-1.29, 8.02, 43.48], [-5.5, 3.73, 42.7], [-7.82, 8.11, 42.15], [1.37, 7.23, 41.42], [-2.49, 2.82, 41.43], [-2.71, 8.44, 41.19], [-5.32, 9.22, 40.93], [-8.82, 6.56, 40.31], [-5.07, 3.6, 39.55], [-0.75, 2.31, 39.55], [-0.99, 7.93, 39.1], [-7.2, 7.93, 38.76], [-4.9, 9.1, 38.31], [-10.25, 6.98, 38.3], [-3.63, 3.16, 37.51], [-1.16, 2.44, 36.91], [-8.95, 8.45, 36.62], [-7.69, 6.22, 36.46], [-3.83, 10.63, 36.45], [-1.57, 8.09, 35.67], [-0.33, 0.4, 35.13], [-7.43, 8.0, 34.29], [-4.65, 9.0, 34.26], [-4.41, 3.39, 34.26], [-1.83, 2.63, 33.87], [-9.7, 8.65, 33.17], [-2.06, 8.43, 32.44], [-7.27, 6.11, 32.27], [-3.9, 10.63, 32.2], [1.01, 7.07, 31.74], [-2.05, 2.69, 31.15], [-8.38, 7.9, 30.68]], "largest_force_eV_per_A": 0.089}, "notes_on_the_results": {"warnings": ["The Fermi level has reached r²SCAN's own conduction band, whose carriers hold it back, so the barriers are less sure. The edges are read just behind the relaxed atoms.", "A negative barrier's size isn't reliable, since the edges were corrected after the charge had settled, and the k-mesh misses the band's extremum. It means that there is little or no barrier, and that the other is about the gap.", "The joined cell has rearranged, moving an atom of N in Ba₂ZnN₂ by 2.9 Å, and another search could end elsewhere.", "The crystals have begun to react or mix, and the values include that. These atoms have lost at least half of their shortest bonds to their own crystal, and are bonded to the other: 1 N of Ba₂ZnN₂ (from Zn to Ti).", "Relaxation hadn't settled in the joined cell (0.09 eV/Å)."]}, "run_times": ["structure search with the learned potential PET-MAD and D3 (162 atoms): 442 s on 16 vCPUs (AMD EPYC).", "r²SCAN+rVV10 potentials and edges of a bulk crystal in our DFT code (5 atoms): 5 s on 16 vCPUs (AMD EPYC).", "HSE06 band edges of a bulk crystal in our DFT code (5 atoms): 9 s on 16 vCPUs (Intel Xeon).", "r²SCAN+rVV10 relaxation of a slab in our DFT code, 3 runs (162 atoms): 15,983 to 21,811 s each on 16 vCPUs (Intel Xeon).", "r²SCAN+rVV10 single point of a slab in our DFT code (162 atoms): 3,000 s on 60 vCPUs (AMD EPYC).", "r²SCAN+rVV10 relaxation of a slab in our DFT code, 5 runs (72 to 162 atoms): 113 to 1,972 s each on 16 vCPUs (Intel Xeon).", "r²SCAN+rVV10 single point of a slab in our DFT code, 4 runs (72 to 90 atoms): 223 to 492 s each on 16 vCPUs (Intel Xeon).", "r²SCAN+rVV10 relaxation of a slab in our DFT code (162 atoms): 3,190 s on 16 vCPUs (Intel Xeon).", "r²SCAN+rVV10 single point of a slab in our DFT code, 2 runs (162 atoms): 740 to 772 s each on 60 vCPUs (Intel Xeon)."]}